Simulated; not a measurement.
{"property": "binding of a point defect to a dislocation", "host": "Au", "host_structure": "fcc", "dislocation": "1/2⟨110⟩ edge dislocation", "burgers_vector": "1/2⟨110⟩, 2.89 Å long", "line": "⟨112⟩", "glide_plane": "{111}", "defect": "Bi in place of Au", "series": ["Substitutes for Au, and its vacancy, at the 1/2⟨110⟩ edge dislocation in Au, by defect", "Bi in place of Au at the dislocations of Au, by dislocation", "Substitutional Bi at the 1/2⟨110⟩ edge dislocation in fcc elements, by host"], "definition": "The defect's energy in the perfect crystal less that at its best place found at the core, each over the same cell without it, so that a positive value means attraction. The defect is defined by the atoms added and removed, and may take any shape.", "cell": "A periodic cell of 744 atoms, 10.0 Å long along the line, has two straight dislocations of opposite sign. Each lies 26 Å from the nearest other, and the cell was strained to cancel its mean normal stresses across the line, which leaves shear stresses of up to 0.5 GPa. Like dislocations repeat every 45 Å on a glide plane, which makes a split or spread core narrower than a lone one. One dislocation takes the defect.", "method": "Plane-wave PAW DFT in our DFT code, at 0 K, with no vibrations or spin–orbit coupling. Every run has a cutoff of 330 eV (the middle of its fade, and below the program's default for many elements), with our DFT code's larger frozen core for Au, and Gaussian smearing of 0.25 eV. PBEsol relaxed the structures, at its own lattice. The values in r²SCAN and RPBE are single points on those, scaled to each one's own volume. Each supercell's energy follows our DFT code's search for lower electronic states, magnetic ones included. The reference is a perfect supercell of 288 atoms with the same length along the line. Forces are under 0.02 eV/Å, with the atoms over 12 Å across the line from the defect held, on a 1×1×2 k-mesh that is shifted by a quarter step. Half-shifted meshes of 2×2×6 and 3×3×6 in the two cells, run from the same moments with no new search, change PBEsol's binding by +0.09 eV, which is added to each method's value. They also decide between places within 0.08 eV.", "search": "At the core the learned potential PET-MAD made 38 relaxations, from unlike sites and from random leaps. DFT relaxed 5 structures: the lowest of those and some sites picked for their strain or bonding. The perfect crystal was searched likewise, with 1 in DFT.", "known_errors": "This kind of calculation narrowly missed its check against measurements. r²SCAN gave 9 of 13 bindings within a factor of 1.5 (median error 18%), while H in Al, N in Fe, O in Ta and Ag in Al were 36 to 70% too weak. Differences between like cases had 13 of 16 signs right, but a median error of 53%, where 50% was allowed. That covers only the hosts Al, Fe, Ni, Cu, Ag, Ta and W. In a test with embedded-atom potentials, this cell bound a vacancy 16% more strongly in Al and 26% more strongly in Cu than a cell over twice as wide. In 5 DFT repeats, a line at least half as long again changed the binding by 0.015 eV (3%) on average. In 11 random cases, a search twice as wide and from another seed changed none by over 0.03 eV (3%). On nine bindings in Al, Cu, Mo and W, eight of them in smaller cells, r²SCAN in VASP differed by 0.012 eV (2%) on average, and by at most 0.035 eV (9%). On 27 in Al, Nb and Ta it differed by 0.029 eV (4%) on average, and most for Fe, whose moments differed too: by 0.12 eV (14%) in Ta, and by 0.23 eV in Nb, where our DFT code found no binding. In 58 tests of r²SCAN, PBEsol and RPBE on small cells, these settings gave forces within 0.5% of those at 600 eV with the default cores.", "doubts": ["Some of these results are doubtful; see the notes after them."], "binding_energy_eV": {"PBEsol": 0.53, "r²SCAN": 0.55, "RPBE": 0.48}, "agreement": "All find attraction. They span 0.07 eV, or 13% of their mean size.", "by_place": {"about": "PBEsol's binding at each unlike place that it relaxed, on the relaxations' mesh, plus the finer meshes' change of the best place's binding. So the other rows can be 0.1 eV off.", "columns": ["x from the core's middle (Å)", "y", "the clean site's volume (% over the crystal's)", "nearest atoms", "binding (eV)"], "rows": [[-3.1, 1.6, 4.9, "12 Au at 2.91–3.28 Å", 0.53], [-4.6, 1.6, 5.3, "13 Au at 2.90–3.53 Å", 0.53], [15.4, -0.4, 0.0, "12 Au at 2.94–2.99 Å", -0.02, "between the dislocations"], [-4.2, -0.7, -1.4, "12 Au at 2.86–3.33 Å", -0.05], [-5.6, -0.7, -1.3, "13 Au at 2.86–3.55 Å", -0.07]]}, "structures_in_PBEsol": {"about": "Of the main states. Atoms are given in Å from the guest, with z along the line, and at the core y normal to {111}. The crystal's nearest neighbours are 2.89 Å apart. A Löwdin charge depends on its basis, and suits only a comparison of the two places.", "clean_core": {"atoms_unlike_the_crystal's_by_common_neighbour_analysis_in_5.00_ang_of_line": {"hcp": 10, "other": 9}}, "at_the_core": {"ang_from_the_core's_middle": 3.5, "side": "away from the extra half-plane (stretched)", "clean_site's_Voronoi_volume_percent_over_the_crystal's": 4.9, "nearest_atoms": "12 Au at 2.91–3.28 Å", "ang_off_its_site": 0.05, "host_atoms_that_moved_over_0.3_bonds": 0, "Lowdin_charge_e": -0.33, "moment_added_to_the_cell_muB": 0.0, "atoms": ["Bi 0.00 0.00 0.00", "Au 1.68 2.25 0.76", "Au -1.67 2.30 0.66", "Au 0.34 -2.51 -1.47", "Au -0.03 2.24 -1.93", "Au -1.08 -2.51 1.17", "Au -1.78 -0.02 2.42", "Au 1.54 -0.04 -2.62", "Au 1.68 -0.04 2.59", "Au 1.70 -2.44 1.02", "Au 3.18 -0.04 0.03", "Au -1.72 0.00 -2.69", "Au -3.28 0.04 -0.18", "Au -2.42 -2.40 -1.29", "Au -0.03 2.17 3.10", "Au 3.05 2.19 -1.80", "Au 3.07 -2.39 -1.51", "Au -3.09 2.31 -1.89", "Au 0.32 -2.42 3.55"]}, "in_the_perfect_crystal": {"nearest_atoms": "12 Au at 2.96–2.98 Å", "ang_off_its_site": 0.0, "host_atoms_that_moved_over_0.3_bonds": 0, "Lowdin_charge_e": -0.36, "moment_added_to_the_cell_muB": 0.0, "atoms": ["Bi 0.00 0.00 0.00", "Au -1.49 0.00 -2.56", "Au 1.49 0.00 2.56", "Au -1.49 0.00 2.56", "Au 1.49 0.00 -2.56", "Au 1.49 2.43 0.84", "Au -1.49 -2.43 -0.84", "Au 1.49 -2.43 -0.84", "Au -1.49 2.43 0.84", "Au -2.97 0.00 0.00", "Au 2.98 0.00 0.00", "Au -0.01 2.42 -1.74", "Au 0.01 -2.42 1.74", "Au 0.00 2.36 3.29", "Au 0.00 -2.36 -3.29", "Au 2.88 2.36 -1.67", "Au -2.88 -2.36 1.68", "Au -2.89 2.35 -1.67", "Au 2.89 -2.35 1.67"]}}, "notes_on_the_results": {"doubts": ["The other methods borrow the main one's correction for the k-mesh. For this guest their difference from it changes between perfect supercells, so their bindings may be a tenth or more off."]}, "run_times": ["PBEsol relaxation of the host alone in the dipole's cell, with a search for lower electronic states, in our DFT code (744 atoms): 308 s on one H100.", "a search of a defect's sites and shapes, with the learned potential PET-MAD, 2 runs (288 to 744 atoms): 193 to 198 s each on 16 vCPUs (AMD EPYC).", "PBEsol relaxation of the defect in the dipole's cell, with a search for lower electronic states, in our DFT code, 5 runs (744 atoms): 235 to 255 s each on one H100.", "PBEsol single point of the host alone in the dipole's cell, on a finer mesh, in our DFT code (744 atoms): 249 s on one H100.", "PBEsol single point of the defect in the dipole's cell, on a finer mesh, in our DFT code, 2 runs (744 atoms): 163 to 249 s each on one H100.", "r²SCAN single point of the defect in the dipole's cell, with a search for lower electronic states, in our DFT code (744 atoms): 341 s on one H100.", "r²SCAN single point of the host alone in the dipole's cell, with a search for lower electronic states, in our DFT code (744 atoms): 338 s on one H100.", "RPBE single point of the defect in the dipole's cell, with a search for lower electronic states, in our DFT code (744 atoms): 207 s on one H100.", "RPBE single point of the host alone in the dipole's cell, with a search for lower electronic states, in our DFT code (744 atoms): 200 s on one H100.", "PBEsol relaxation of the host alone in the perfect supercell, with a search for lower electronic states, in our DFT code (288 atoms): 30 s on one H100.", "PBEsol relaxation of the defect in the perfect supercell, with a search for lower electronic states, in our DFT code (288 atoms): 33 s on one H100.", "PBEsol single point of the host alone in the perfect supercell, on a finer mesh, in our DFT code (288 atoms): 30 s on one H100.", "PBEsol single point of the defect in the perfect supercell, on a finer mesh, in our DFT code (288 atoms): 31 s on one H100.", "r²SCAN single point of the defect in the perfect supercell, with a search for lower electronic states, in our DFT code (288 atoms): 43 s on one H100.", "r²SCAN single point of the host alone in the perfect supercell, with a search for lower electronic states, in our DFT code (288 atoms): 42 s on one H100.", "RPBE single point of the defect in the perfect supercell, with a search for lower electronic states, in our DFT code (288 atoms): 31 s on one H100.", "RPBE single point of the host alone in the perfect supercell, with a search for lower electronic states, in our DFT code (288 atoms): 31 s on one H100."]}